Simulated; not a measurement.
{"formula": "BaLuGe4N7", "space_group": "P6_3mc", "property": "effective masses", "method": {"name": "r²SCAN without spin–orbit coupling or phonons, as the bare bands' conductivity masses, averaged over each edge's carriers at 300 K", "program": "The DFT code and BoltzTraP2 26.3.1", "known_error": "In our tests against HSE06 with spin–orbit coupling, r²SCAN's mean masses were 8% off for the electrons of 12 semiconductors and 13% off for the holes of nine, which were mostly too light."}, "notes": ["A carrier's mass is the harmonic mean over directions.", "The distance to the next band is the least at one k-point, among the states within 0.1 eV of the edge.", "The remaining notes are on the crystal's structure and ground state.", "The gap in r²SCAN is typically 20 to 30% too narrow, by our tests."], "values": {"electron_mass_mₑ": 0.27, "electron_masses_by_direction_mₑ": {"in the ab plane": 0.25, "along c": 0.31}, "electron_density_of_states_mass_mₑ": 0.26, "effective_density_of_conduction_states_at_300_K_per_cm3": 3.3e+18, "conduction_bottom_at": "Γ", "distance_to_the_next_conduction_band_eV": 0.63, "hole_mass_mₑ": 2.4, "hole_masses_by_direction_mₑ": {"in the ab plane": 7.8, "along c": 0.99}, "hole_density_of_states_mass_mₑ": 8.0, "effective_density_of_valence_states_at_300_K_per_cm3": 5.7e+20, "valence_top_at": "M", "distance_to_the_next_valence_band_eV": 0.01}, "structure": {"cell": {"a": 6.245, "c": 10.192}, "sites": [["Ba", "2b", "1/3", "2/3", 0], ["Lu", "2b", "1/3", "2/3", 0.3733], ["Ge", "2a", 0, 0, 0.4476], ["Ge", "6c", 0.1735, 0.8265, 0.6836], ["N", "2a", 0, 0, 0.2555], ["N", "6c", 0.1597, 0.8403, 0.5043], ["N", "6c", 0.4947, 0.5053, 0.7425]], "relaxed_in": "r²SCAN", "starting_structure": "a guess, made by putting other elements into another crystal's structure, and relaxing or resizing it with learned potentials"}, "ground_state": {"method": "r²SCAN", "program": "dft", "energy_above_hull_meV_per_atom": 0, "magnetic_order": "none"}, "notes_on_the_results": {"notes": ["The valence band comes within 0.02 eV of its top at Γ too."]}, "run_times": {"this_property": ["r²SCAN single point with band energies, 6 runs (26 atoms, 48 k-points): from 13 s (bands at 24 k-points) to 3.5 min (bands at 320 k-points) on 16 vCPUs (Intel Xeon), summing to 9.7 min.", "BoltzTraP2, band interpolation and Boltzmann transport (26 atoms, 10 bands, 401 irreducible k-points): 15 s on 4 vCPUs (AMD EPYC).", "Together these used 2.6 vCPU-hours."]}}